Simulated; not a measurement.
{"property": "nucleation of a metal on a surface: a small cluster, flat against heaped", "metal": "Ni", "atoms": 6, "substrate": "monolayer WSe₂", "series": ["Ni clusters on monolayer WSe₂, by the number of atoms", "Clusters of 6 atoms on monolayer WSe₂, by the metal", "Clusters of 6 Ni atoms, by the substrate"], "slab": "It's one free-standing layer. Its cell has 48 atoms.", "method": "Plane-wave PAW DFT, with a dipole correction, a 2×2 k-mesh and 0.03 eV of Gaussian smearing, from which the energies are extrapolated to none. r²SCAN+rVV10 (cutoff 510 eV) chose the structures. PBEsol (420 eV) and rev-vdW-DF2 (420 eV) relaxed those again wherever they give a value, with no wider search. Each of these has its own lattice constant. HSE06+D3(BJ) (420 eV) gives single points on r²SCAN+rVV10's structures. In the DFT code each final energy had a search for lower electronic states with collinear spins, which doesn't try every magnetic order. There is no spin–orbit, zero-point or thermal term, and no vibrations were calculated. The free atom is in each method's lowest state, which needn't be the real atom's.", "search": "The learned potentials PET-MAD-S v1.6.0 and PET-OMat-S v1.0.0 (with D3) and a third one relaxed 490 random, grown and altered starts, and any that split or came within 4.3 Å of its periodic image was dropped. r²SCAN+rVV10 at 450 eV on a 1×1 k-mesh shifted off Γ began to relax 23 of their low structures, and went on with 7, of which 4 had the full settings. A potential also chose some of the relaxations' steps, but every structure here ends on DFT's own forces (at most 0.06 eV/Å, or 0.08 in the other relaxed methods).", "definitions": "A cluster is heaped if an atom sits on top of others, or stands over 1.2 Å above one and clearly further from the slab, so an upright one counts. Any other is called flat, and can be tilted, puckered or even three-dimensional. Either may be a saddle. One under which a bond of the slab has parted counts apart, as reacted. Reactions, alloying and defects weren't searched for. But for their difference, the energies are of the lower of flat and heaped, and a positive binding is a gain.", "known_errors": "This method missed our own marks against measurements. In r²SCAN+rVV10, dimers' binding on metals had a median error of 47% (0.09 eV; always guessing the measured median gives 34%), too strong in 6 of 14, with the right sign in 10 of 11 changes over 0.1 eV. Lone atoms' binding, nearly all on metals, had a median error of 26% (0.53 eV; always guessing the measured median gives 15%), too strong in 21 of 26, with the right sign in 48 of 62 changes over 0.1 eV. Whether the flat cluster of six is the lower gave the observed wetting in 50 of 59 pairs, and wrongly said 'wets' in 9 and 'does not wet' in 0, while guessing that metals alone are wetted gets 50. No nitride, silica or passivated face was among these. A search of twice the effort from another seed, on 25 random pairs of this sort, ended over 0.1 eV lower for 8 of 129 structures and as much higher for 1 (by at most 1.2 eV, or 11% of that one's binding against free atoms). It found 6 forms that the first hadn't, and missed 3. With a denser mesh (and a metal one layer thicker) or a wider sheet, the binding per atom of 12 clusters of four against free atoms moved by at most 0.09 eV (2%). Heaped less flat moved by at most 0.11 eV (10% of its mean size), but for one case whose new search missed the lowest heap, by 2.0 eV.", "doubts": ["Some of these results are doubtful; see the notes after them."], "note": "Its flat form's atoms differ in height by 1.2 Å, so that form isn't a level layer.", "energies_eV": {"heaped less flat, for the whole cluster (positive if flat is lower)": {"r²SCAN+rVV10": -1.36, "PBEsol": -0.71, "rev-vdW-DF2": -1.05, "HSE06+D3(BJ)": -1.2}, "binding per atom, against lone adatoms": {"r²SCAN+rVV10": 0.37, "PBEsol": 0.17, "rev-vdW-DF2": 0.31, "HSE06+D3(BJ)": 0.39}, "binding of the last atom, against a lone adatom": {"r²SCAN+rVV10": 0.99, "PBEsol": 0.42, "rev-vdW-DF2": 0.74}, "energy per atom over the bulk metal": {"r²SCAN+rVV10": 1.89, "PBEsol": 1.9, "rev-vdW-DF2": 1.78}, "binding per atom, against free atoms": {"r²SCAN+rVV10": 2.96, "PBEsol": 3.56, "rev-vdW-DF2": 3.09, "HSE06+D3(BJ)": 2.31}, "binding against two clusters, of 4 and 2 atoms": {"r²SCAN+rVV10": 1.5, "PBEsol": 0.65, "rev-vdW-DF2": 1.2, "HSE06+D3(BJ)": 1.89}, "binding against two clusters, of 3 and 3 atoms": {"r²SCAN+rVV10": 1.35, "PBEsol": 0.46, "rev-vdW-DF2": 1.13}}, "agreement_on_the_sign": {"heaped less flat, for the whole cluster (positive if flat is lower)": "all 4 methods agree", "binding per atom, against lone adatoms": "all 4 methods agree"}, "structures_in_r²SCAN+rVV10": {"surface_cell_ang": [[13.2, 0.0], [6.6, 11.43]], "flat": {"shape": "three-dimensional", "raised_atoms": 0, "distances_between_neighbours_ang": [2.24, 2.26, 2.33, 2.36, 2.41, 2.45, 2.5, 2.52, 2.69], "each_atom's_nearest_in_the_slab_ang": ["Se 2.40", "Se 2.31", "Se 2.29", "Se 2.22, Se 2.25, Se 2.28", "Se 2.20, Se 2.23, Se 2.37", "Se 2.31, Se 2.35"], "heights_over_the_clean_slab's_highest_atom_but_H_ang": [2.25, 2.01, 2.21, 1.09, 1.11, 1.67], "largest_move_of_a_slab_atom_but_H_ang": 0.15, "bader_charge_e": 0.65, "atoms'_Hirshfeld_moments_muB": [1.0, 0.6, 0.7, -0.1, -0.2, 0.0], "moment_of_the_cell_muB": 2.0, "highest_filled_and_lowest_empty_level_on_the_mesh_from_the_vacuum_eV": [-4.49, -4.23], "binding_within_the_cluster_lifted_off_and_frozen_eV": 11.93, "binding_of_that_frozen_cluster_to_the_slab_eV": 4.47, "distance_to_its_periodic_image_ang": 6.9, "atoms_from_its_middle_ang": ["Ni -1.01 0.43 0.53", "Ni 1.10 -0.32 0.29", "Ni -0.52 -1.85 0.49", "Ni -1.69 2.56 -0.63", "Ni 1.50 -2.83 -0.61", "Ni 0.63 2.02 -0.05"], "nearest_slab_atoms_ang": ["Se -0.24 -2.10 -1.77", "Se -1.80 0.63 -1.73", "Se 3.30 -2.04 -1.67", "Se 0.00 3.63 -1.64", "Se -3.45 3.63 -1.60", "Se 1.58 0.72 -1.72", "Se 1.54 -4.97 -1.62", "W -1.75 2.66 -3.33", "W 1.57 -3.05 -3.35"]}, "heaped": {"shape": "three-dimensional", "raised_atoms": 2, "distances_between_neighbours_ang": [2.25, 2.26, 2.28, 2.29, 2.3, 2.32, 2.34, 2.35, 2.4, 2.43, 2.46, 3.26], "each_atom's_nearest_in_the_slab_ang": ["Se 2.30", "Se 2.25", "Se 2.23, Se 2.28, Se 2.28", "Se 3.54", "Se 2.33", "Se 4.39"], "heights_over_the_clean_slab's_highest_atom_but_H_ang": [2.15, 2.17, 1.1, 3.23, 2.22, 4.02], "largest_move_of_a_slab_atom_but_H_ang": 0.12, "bader_charge_e": 0.41, "atoms'_Hirshfeld_moments_muB": [0.7, 0.7, 0.0, 1.1, 0.8, 0.8], "moment_of_the_cell_muB": 4.0, "highest_filled_and_lowest_empty_level_on_the_mesh_from_the_vacuum_eV": [-4.16, -3.49], "binding_within_the_cluster_lifted_off_and_frozen_eV": 13.47, "binding_of_that_frozen_cluster_to_the_slab_eV": 4.29, "distance_to_its_periodic_image_ang": 9.0, "atoms_from_its_middle_ang": ["Ni 0.63 1.18 -0.33", "Ni -0.76 -0.63 -0.31", "Ni 1.05 -1.89 -1.38", "Ni 1.26 -0.81 0.75", "Ni -1.68 1.50 -0.26", "Ni -0.51 0.65 1.53"], "nearest_slab_atoms_ang": ["Se 2.80 -0.98 -2.44", "Se -0.70 -1.00 -2.52", "Se 1.05 -3.93 -2.39", "Se 1.06 1.81 -2.50", "Se -2.25 1.84 -2.49", "W 1.08 -1.99 -4.11"]}}, "states_in_HSE06+D3(BJ)": {"flat": {"moment_of_the_cell_muB": 4.0, "highest_filled_and_lowest_empty_level_on_the_mesh_from_the_vacuum_eV": [-4.3, -3.54]}, "heaped": {"moment_of_the_cell_muB": 4.0, "highest_filled_and_lowest_empty_level_on_the_mesh_from_the_vacuum_eV": [-4.45, -3.15]}, "clean slab": {"band_edges_from_the_vacuum_on_a_3x3_mesh_through_Gamma_eV": [-5.48, -3.44]}, "D3's_part_of_heaped_less_flat_which_can_jump_with_coordination_eV": 0.44}, "lone_adatom": {"binding_against_the_free_atom_eV": {"r²SCAN+rVV10": 2.59, "PBEsol": 3.39, "rev-vdW-DF2": 2.79, "HSE06+D3(BJ)": 1.92}, "in_r²SCAN+rVV10": {"each_atom's_nearest_in_the_slab_ang": ["Se 2.21, Se 2.21, Se 2.21"], "heights_over_the_clean_slab's_highest_atom_but_H_ang": [0.94], "largest_move_of_a_slab_atom_but_H_ang": 0.13, "bader_charge_e": 0.22, "atoms'_Hirshfeld_moments_muB": [0.0], "moment_of_the_cell_muB": 0.0, "highest_filled_and_lowest_empty_level_on_the_mesh_from_the_vacuum_eV": [-5.07, -3.35]}}, "free_atom's_unpaired_electrons": {"r²SCAN+rVV10": 2.0, "PBEsol": 2.0, "rev-vdW-DF2": 2.0, "HSE06+D3(BJ)": 2.0}, "bulk_metal_cohesive_energy_eV": {"r²SCAN+rVV10": 4.85, "PBEsol": 5.46, "rev-vdW-DF2": 4.88}, "clean_slab_in_r²SCAN+rVV10": {"band_edges_from_the_vacuum_on_a_3x3_mesh_through_Gamma_eV": [-5.35, -3.64]}, "other_runs": "Those of the lone adatom, the clean slab and the other references are in this pair's record of two atoms, and each smaller cluster's in its own.", "notes_on_the_results": {"doubts": ["With 3, 4 and 5 Ni a reacted structure lies lower in r²SCAN+rVV10, so the intact ones that the energies use are only metastable.", "The program questioned the state or energy of the flat cluster in HSE06+D3(BJ) (lost_charge_order) and the free atom in rev-vdW-DF2 (unfinished_search)."]}, "run_times": ["relaxations with a learned potential, and not DFT, 5 runs (54 atoms): 1 to 30 s each on one shared H100.", "search for a cluster's structures on the learned potential PET-MAD-S v1.6.0 (54 atoms): 239 s on 8 vCPUs (Intel Xeon).", "search for a cluster's structures on the learned potential PET-OMat-S v1.0.0 (54 atoms): 346 s on 8 vCPUs (AMD EPYC).", "r²SCAN+rVV10 points of a first look at a cluster, in the DFT code, 11 runs (54 atoms): 119 to 327 s each on 8 vCPUs (AMD EPYC, Intel Xeon).", "r²SCAN+rVV10 points of a first look at a cluster (first steps chosen on PET-MAD-S v1.6.0, corrected to them), in the DFT code, 6 runs (54 atoms): 162 to 343 s each on 8 vCPUs (AMD EPYC).", "r²SCAN+rVV10 points of a first look at a cluster (first steps chosen on PET-OMat-S v1.0.0, corrected to them), in the DFT code, 6 runs (54 atoms): 190 to 364 s each on 8 vCPUs (AMD EPYC).", "r²SCAN+rVV10 points that relax a cluster, in the DFT code, 5 runs (54 atoms): 239 to 651 s each on 8 vCPUs (AMD EPYC).", "r²SCAN+rVV10 points that relax a cluster (first steps chosen on PET-OMat-S v1.0.0, corrected to them), in the DFT code (54 atoms): 138 s on 8 vCPUs (AMD EPYC).", "r²SCAN+rVV10 points that relax a cluster (first steps chosen on PET-MAD-S v1.6.0, corrected to them), in the DFT code (54 atoms): 165 s on 8 vCPUs (AMD EPYC).", "r²SCAN+rVV10 points that relax a cluster, with the search for lower states, in the DFT code, 3 runs (54 atoms): 1,000 to 1,917 s each on 16 vCPUs (AMD EPYC).", "r²SCAN+rVV10 points that relax a cluster, with the search for lower states (first steps chosen on PET-OMat-S v1.0.0, corrected to them), in the DFT code (54 atoms): 1,187 s on 16 vCPUs (AMD EPYC).", "PBEsol points that relax a cluster, with the search for lower states, in the DFT code, 2 runs (54 atoms): 579 to 678 s each on 16 vCPUs (AMD EPYC).", "rev-vdW-DF2 points that relax a cluster, with the search for lower states, in the DFT code, 2 runs (54 atoms): 458 to 477 s each on 16 vCPUs (AMD EPYC).", "HSE06+D3(BJ) single point of a cluster on its slab, with the search for lower states, in the DFT code, 2 runs (54 atoms): 198 to 216 s each on one H200.", "r²SCAN+rVV10 single points of a cluster lifted off its slab, with the search for lower states, in the DFT code, 2 runs (6 atoms): 524 to 792 s each on 8 vCPUs (AMD EPYC, Intel Xeon)."]}